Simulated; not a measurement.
{"formula": "LaY3O6", "space_group": "C2", "property": "elastic stiffness", "method": {"name": "r²SCAN, from the stresses under strains of about 1% with the atoms relaxed, at 0 K", "program": "dft", "known_error": "In our tests of r²SCAN on semiconductors and insulators without moments, the bulk modulus was typically 6% from the measured one (167 crystals), and the shear modulus 4%, mostly too high (57)."}, "notes": ["The constants are the independent ones, in Voigt's notation, with x along a and y in the plane of a and b.", "The first three moduli are a polycrystal's, as Hill's means of Reuss's and Voigt's bounds, and they give the sound speeds and the Debye temperature. The hydrostatic bulk modulus is a single crystal's, in the limit of zero pressure. The minimum conductivity is Cahill's estimate of what vibrations alone would carry in the same solid fully disordered, at high temperature, and isn't the crystal's.", "An elastically stable crystal can still have unstable vibrations.", "The remaining notes are on the crystal's structure and ground state.", "The gap in r²SCAN is typically 20 to 30% too narrow, by our tests."], "structure": {"cell": {"a": 15.293, "b": 10.789, "c": 10.785, "beta": 134.85}, "sites": [["La", "2a", 0, 0, 0], ["La", "2a", 0, 0.4939, 0], ["La", "4c", 0.03, 0.7764, 0.2831], ["Y", "2b", 0, 0.0609, 0.5], ["Y", "2b", 0, 0.5543, 0.5], ["Y", "4c", 0.0344, 0.2758, 0.7812], ["Y", "4c", 0.2415, 0.2789, 0.7386], ["Y", "4c", 0.2485, 0.5261, 0.9667], ["Y", "4c", 0.2487, 0.0262, 0.5339], ["Y", "4c", 0.2497, 0.2742, 0.249], ["O", "4c", 0.1056, 0.4049, 0.7045], ["O", "4c", 0.114, 0.1517, 0.0087], ["O", "4c", 0.1152, 0.1755, 0.4747], ["O", "4c", 0.1156, 0.9096, 0.5266], ["O", "4c", 0.1232, 0.3699, 0.2684], ["O", "4c", 0.1227, 0.6482, 0.2189], ["O", "4c", 0.123, 0.6698, 0.7568], ["O", "4c", 0.1317, 0.8761, 0.993], ["O", "4c", 0.1519, 0.1361, 0.7811], ["O", "4c", 0.1534, 0.6302, 0.5256], ["O", "4c", 0.1565, 0.4112, 0.0219], ["O", "4c", 0.1591, 0.9171, 0.2917]], "relaxed_in": "r²SCAN", "starting_structure": "a guess, made by putting other elements into another crystal's structure, and relaxing or resizing it with learned potentials"}, "values": {"bulk_modulus_GPa": 139, "shear_modulus_GPa": 57.2, "young_modulus_GPa": 151, "poisson_ratio": 0.32, "elastically_stable": true, "elastic_constants_GPa": {"C11": 217, "C12": 106, "C13": 91.0, "C22": 203, "C23": 107, "C33": 218, "C44": 64.3, "C55": 47.8, "C66": 65.3, "C15": 1.6, "C25": 0.9, "C35": 1.4, "C46": -1.0}, "density_g_per_cm3": 5.28, "hydrostatic_bulk_modulus_GPa": 139, "bulk_modulus_bounds_GPa": [139, 139], "shear_modulus_bounds_GPa": [56.6, 57.7], "universal_anisotropy_index": 0.11, "bulk_over_shear_modulus": 2.42, "young_moduli_along_x_y_z_GPa": [154, 130, 154], "linear_compressibilities_along_x_y_z_per_TPa": [2.44, 2.38, 2.4], "longitudinal_sound_speed_km_per_s": 6.38, "transverse_sound_speed_km_per_s": 3.29, "mean_sound_speed_km_per_s": 3.68, "debye_temperature_K": 437, "minimum_lattice_thermal_conductivity_W_per_m_K": 1.1}, "ground_state": {"method": "r²SCAN", "program": "dft", "energy_above_hull_meV_per_atom": 22, "magnetic_order": "none"}, "run_times": {"this_property": ["r²SCAN relaxation in a fixed cell for the elastic constants, 9 runs (40 atoms, 3×3×3 k-mesh): from 23 s (1 step) to 74 s (4 steps) on 16 vCPUs (AMD EPYC), summing to 8.7 min."]}}